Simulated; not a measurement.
{"series": "Thermal ALD from Ni(iPr-amd)2 and AlH3(N(CH3)3)", "what_changes": "the film or its face", "about": "These values are gathered from the members' own records, and the series may have further members that aren't given here. A pair of members is compared in the methods that have both. The methods disagree on it if two put it in opposite orders, each by more than any stated margin, and it's otherwise too close to tell if one is within that margin. Signs are counted likewise. A percentage is null where the mean size is within the margin. Agreement between methods doesn't show that they're right.", "quantities": [{"quantity": "the lowest temperature at which one dose of the precursor by itself leaves a C atom a nm² in broken ligands, in K", "methods_and_checks": ["Our own mean-field simulations of thermal ALD on one face of the film, every 25 °C from 50 to 650 °C, with rate constants from plane-wave DFT: rev-vdW-DF2's structures and vibrations, and each functional's single points. Doses are 10 Pa of the precursor for 2 s and 100 Pa of each co-reactant for 10 s. optB88-vdW is close kin to rev-vdW-DF2, and RPBE has no dispersion, which can give a molecule a false barrier to landing. The model has only the film's own surface and buries free carbon only where a quantity says so, so it can miss the decomposition that ends a real window. It assumes that by-products never return, so that an uphill cycle can run, that a dose of Si or B limits itself, and that just one layer of a compound film can react in a cycle, and mixes freely. It also assumes that H and a co-reactant's own species don't crowd the precursor's, though in DFT's layers they do. Many windows rest on that, so a note gives rev-vdW-DF2's value with shared crowding where it differs. Each cycle has its own list of steps, whose choice can change a carbon-bearing precursor's growth hundreds of times, and decide whether there is any. A full layer can jam, since a step's products need their whole size in it, which can give a false lack of growth. Growth can be very sensitive to those sizes: making one residue 7% smaller cut one cycle's a hundredfold, and giving fragments that differ only in H their own sizes, in place of one, moved some onsets by over 200 K, in several functionals alike. Growth counts as the film's where it's near its composition, the precursor doesn't go on depositing with its residues, and no one foreign solid stays favoured, with over one atom a nm² of its foreign elements on the face, through all the doses (in unlimited growth, the precursor's) of the last cycle, or of most of the last ones where they swing. One usually is after some dose, so a real film may be impure. Growth doesn't count as self-limited where a longer dose of the precursor, or of a co-reactant with Al or Zn, was found to raise the deposit steeply, to several layers. All four functionals put every checked deposition from a halide, a carbonyl or RuO4 too far uphill, by about half of its enthalpy's mean size, so a lack of growth, or etching, may be false even where they agree. This model missed our pass mark against published processes (70% of each outcome right, and temperatures within 50 K, better than guessing their median and 75% in order). So did an earlier version, whose cases guided its changes. It ran at its own doses, on flat faces, and is fitted to no case, but wasn't built blind to any. Growth counted, self-limited or not, at any temperature that the paper tried, unless one foreign solid stayed favoured. The figures are rev-vdW-DF2's. Its new cases are too few for a pass. Of 6 processes that grew the metal, it grew it in 3, but all of those are just old cases with one more dose. In 6 that grew an oxide or a nitride, it grew no metal, but nothing else either. For 7 precursors, its temperatures of decomposition were a mean 219 K from the published ones (42% of the absolute temperature; +162 K with its sign), or 120 K (23%; +40 K) if their carbon can become graphite, against 85 K for guessing their median. Many of the published ones are only upper bounds, and one is disputed. On the old cases, which are no test of the changes, it grew the metal in 19 of the 24 that did (RPBE in 4, and rev-vdW-DF2 in 2 if every adsorbate crowds every other), and wrongly in 3 of the 11 that didn't. It was off by 78 K (16%; +58 K) in 18 lowest reported temperatures of growth, against 47 K for guessing, and by 267 K (50%; +255 K) in 8 of decomposition, or 126 K (24%; +37 K) with graphite, against 86 K. Temperatures outside 50 to 650 °C count as those ends, and without graphite 9 of the 15 precursors didn't decompose below 650 °C. Most of the processes that grew the metal burn the ligands of Ru, Rh or Ir, and none confirms the model's growth from a chloride, or of a silicide or an aluminide. The model also missed our pass mark on published processes for Co, Cu, Ni, Pt, W and four nitrides, with no silicide or aluminide among them. They were listed beforehand, but the model was then changed after runs on closely related cycles, and a few weren't calculated. In rev-vdW-DF2 it grew the metal in 13 of 15 that did (7 if every adsorbate crowds every other, and 4 in RPBE), though two of those were only a Cu precursor's own decomposition. The count stayed at 13 until more of nitrogen's steps were added, which made it 14, but that came after these results had been seen, so the gain is no test. It grew the metal in just 2 of 12 more that had been set aside as poorer tests. It grew a conducting nitride in 2 of 10 that did, and only from 450 °C. Of 28 that gave an oxide, another nitride or nothing, it wrongly grew the conductor in 11 (4 with that crowding), and nothing in 14. With O₂ or O₃ as the only co-reactant, all 12 processes of Co, Cu, Ni and W really gave oxides, but it gave the metal in 7. It was off by a mean 122 K (23% of the absolute temperature; +89 K with its sign) in 11 lowest reported temperatures of growth, most of all on the nitrides, against 79 K for guessing their median. In 11 temperatures of decomposition, many only bounds and none on Cu or Ni, it was off by 264 K (51%; +264 K), or 135 K (26%; +84 K) with graphite, against 66 K. Those figures count as 650 °C the 2 that didn't grow below that, and the 7 that didn't decompose (1 with graphite)."], "members": [{"member": "NiAl(100)", "note": "None up to 923 K in RPBE. Perhaps lower in rev-vdW-DF2, r²SCAN+rVV10 and optB88-vdW. The precursor's carbon has no sink in the model's main runs, so any that stays shuts the face, and limits the growth by assumption. A lack of deposition by the precursor alone, or a window's upper end, is therefore no sign that it's stable. In the other limit, if its carbon can also become graphite with no barrier, which may be too easy, the precursor alone still stops up to 650 °C in rev-vdW-DF2. Other residues, or fragments that don't reach bare C, can still shut the face, so that is no sign of stability either.", "rev-vdW-DF2": 323.0, "r²SCAN+rVV10": 323.0, "optB88-vdW": 323.0}, {"member": "NiAl(110)", "note": "None up to 923 K in RPBE. Perhaps lower in rev-vdW-DF2, r²SCAN+rVV10 and optB88-vdW. As the precursor lands, a ligand already lets go of much of its hold on the metal, so its binding includes that, and its first barriers aren't those of the whole molecule. Whether a search finds such a form is partly chance, and can make similar precursors' binding differ by over 2 eV. The precursor's carbon has no sink in the model's main runs, so any that stays shuts the face, and limits the growth by assumption. A lack of deposition by the precursor alone, or a window's upper end, is therefore no sign that it's stable. In the other limit, if its carbon can also become graphite with no barrier, which may be too easy, the precursor alone first goes on depositing at 450 °C in rev-vdW-DF2. Only bare C atoms and chains become graphite, so any other fragments can jam the face, and delay that by over 100 K. In optB88-vdW the equations couldn't be integrated at some temperatures up to 400 °C, which count as giving no growth.", "rev-vdW-DF2": 323.0, "r²SCAN+rVV10": 323.0, "optB88-vdW": 323.0}, {"member": "Ni₂Al₃(10-11)", "note": "Perhaps lower in optB88-vdW and RPBE. With shared crowding, 323 K. As the precursor lands, a ligand already lets go of much of its hold on the metal, so its binding includes that, and its first barriers aren't those of the whole molecule. Whether a search finds such a form is partly chance, and can make similar precursors' binding differ by over 2 eV. The precursor's carbon has no sink in the model's main runs, so any that stays shuts the face, and limits the growth by assumption. A lack of deposition by the precursor alone, or a window's upper end, is therefore no sign that it's stable. In the other limit, if its carbon can also become graphite with no barrier, which may be too easy, the precursor alone still stops up to 650 °C in rev-vdW-DF2. Other residues, or fragments that don't reach bare C, can still shut the face, so that is no sign of stability either. Near or below the simulated amounts of N*, DFT's layers rebuild the face or react, so their saturation is unsure, and a real face may go on reacting.", "rev-vdW-DF2": 348.0, "r²SCAN+rVV10": 398.0, "optB88-vdW": 323.0, "RPBE": 323.0}], "agreement": {"margin": 25.0, "all methods but RPBE": {"on_each_member's_sign": {"agree": 3, "disagree": 0}, "on_each_pair's_order": {"agree": 0, "disagree": 0, "too_close_to_tell": 3}}, "all methods": {"on_each_member's_sign": {"agree": 3, "disagree": 0}, "on_each_pair's_order": {"agree": 0, "disagree": 0, "too_close_to_tell": 3}}, "r²SCAN+rVV10 against rev-vdW-DF2": {"on_each_member's_sign": {"agree": 3, "disagree": 0}, "on_each_pair's_order": {"agree": 0, "disagree": 0, "too_close_to_tell": 3}, "mean_difference": 16.7, "mean_absolute_difference_as_percent_of_the_mean_size": 5.0, "mean_absolute_difference_in_changes_between_members_as_percent_of_their_mean_size": null}, "optB88-vdW against rev-vdW-DF2": {"on_each_member's_sign": {"agree": 3, "disagree": 0}, "on_each_pair's_order": {"agree": 0, "disagree": 0, "too_close_to_tell": 3}, "mean_difference": -8.33, "mean_absolute_difference_as_percent_of_the_mean_size": 2.5, "mean_absolute_difference_in_changes_between_members_as_percent_of_their_mean_size": null}}}, {"quantity": "the width of the film's window of self-limited growth up to 400 °C, in K (25 for each temperature in it)", "methods_and_checks": ["Our own mean-field simulations of thermal ALD on one face of the film, every 25 °C from 50 to 650 °C, with rate constants from plane-wave DFT: rev-vdW-DF2's structures and vibrations, and each functional's single points. Doses are 10 Pa of the precursor for 2 s and 100 Pa of each co-reactant for 10 s. optB88-vdW is close kin to rev-vdW-DF2, and RPBE has no dispersion, which can give a molecule a false barrier to landing. The model has only the film's own surface and buries free carbon only where a quantity says so, so it can miss the decomposition that ends a real window. It assumes that by-products never return, so that an uphill cycle can run, that a dose of Si or B limits itself, and that just one layer of a compound film can react in a cycle, and mixes freely. It also assumes that H and a co-reactant's own species don't crowd the precursor's, though in DFT's layers they do. Many windows rest on that, so a note gives rev-vdW-DF2's value with shared crowding where it differs. Each cycle has its own list of steps, whose choice can change a carbon-bearing precursor's growth hundreds of times, and decide whether there is any. A full layer can jam, since a step's products need their whole size in it, which can give a false lack of growth. Growth can be very sensitive to those sizes: making one residue 7% smaller cut one cycle's a hundredfold, and giving fragments that differ only in H their own sizes, in place of one, moved some onsets by over 200 K, in several functionals alike. Growth counts as the film's where it's near its composition, the precursor doesn't go on depositing with its residues, and no one foreign solid stays favoured, with over one atom a nm² of its foreign elements on the face, through all the doses (in unlimited growth, the precursor's) of the last cycle, or of most of the last ones where they swing. One usually is after some dose, so a real film may be impure. Growth doesn't count as self-limited where a longer dose of the precursor, or of a co-reactant with Al or Zn, was found to raise the deposit steeply, to several layers. All four functionals put every checked deposition from a halide, a carbonyl or RuO4 too far uphill, by about half of its enthalpy's mean size, so a lack of growth, or etching, may be false even where they agree. This model missed our pass mark against published processes (70% of each outcome right, and temperatures within 50 K, better than guessing their median and 75% in order). So did an earlier version, whose cases guided its changes. It ran at its own doses, on flat faces, and is fitted to no case, but wasn't built blind to any. Growth counted, self-limited or not, at any temperature that the paper tried, unless one foreign solid stayed favoured. The figures are rev-vdW-DF2's. Its new cases are too few for a pass. Of 6 processes that grew the metal, it grew it in 3, but all of those are just old cases with one more dose. In 6 that grew an oxide or a nitride, it grew no metal, but nothing else either. For 7 precursors, its temperatures of decomposition were a mean 219 K from the published ones (42% of the absolute temperature; +162 K with its sign), or 120 K (23%; +40 K) if their carbon can become graphite, against 85 K for guessing their median. Many of the published ones are only upper bounds, and one is disputed. On the old cases, which are no test of the changes, it grew the metal in 19 of the 24 that did (RPBE in 4, and rev-vdW-DF2 in 2 if every adsorbate crowds every other), and wrongly in 3 of the 11 that didn't. It was off by 78 K (16%; +58 K) in 18 lowest reported temperatures of growth, against 47 K for guessing, and by 267 K (50%; +255 K) in 8 of decomposition, or 126 K (24%; +37 K) with graphite, against 86 K. Temperatures outside 50 to 650 °C count as those ends, and without graphite 9 of the 15 precursors didn't decompose below 650 °C. Most of the processes that grew the metal burn the ligands of Ru, Rh or Ir, and none confirms the model's growth from a chloride, or of a silicide or an aluminide. The model also missed our pass mark on published processes for Co, Cu, Ni, Pt, W and four nitrides, with no silicide or aluminide among them. They were listed beforehand, but the model was then changed after runs on closely related cycles, and a few weren't calculated. In rev-vdW-DF2 it grew the metal in 13 of 15 that did (7 if every adsorbate crowds every other, and 4 in RPBE), though two of those were only a Cu precursor's own decomposition. The count stayed at 13 until more of nitrogen's steps were added, which made it 14, but that came after these results had been seen, so the gain is no test. It grew the metal in just 2 of 12 more that had been set aside as poorer tests. It grew a conducting nitride in 2 of 10 that did, and only from 450 °C. Of 28 that gave an oxide, another nitride or nothing, it wrongly grew the conductor in 11 (4 with that crowding), and nothing in 14. With O₂ or O₃ as the only co-reactant, all 12 processes of Co, Cu, Ni and W really gave oxides, but it gave the metal in 7. It was off by a mean 122 K (23% of the absolute temperature; +89 K with its sign) in 11 lowest reported temperatures of growth, most of all on the nitrides, against 79 K for guessing their median. In 11 temperatures of decomposition, many only bounds and none on Cu or Ni, it was off by 264 K (51%; +264 K), or 135 K (26%; +84 K) with graphite, against 66 K. Those figures count as 650 °C the 2 that didn't grow below that, and the 7 that didn't decompose (1 with graphite)."], "members": [{"member": "NiAl(100)", "note": "The precursor's carbon has no sink in the model's main runs, so any that stays shuts the face, and limits the growth by assumption. A lack of deposition by the precursor alone, or a window's upper end, is therefore no sign that it's stable. In the other limit, if its carbon can also become graphite with no barrier, which may be too easy, the precursor alone still stops up to 650 °C in rev-vdW-DF2. Other residues, or fragments that don't reach bare C, can still shut the face, so that is no sign of stability either.", "rev-vdW-DF2": 0.0, "r²SCAN+rVV10": 0.0, "optB88-vdW": 0.0, "RPBE": 0.0}, {"member": "NiAl(110)", "note": "As the precursor lands, a ligand already lets go of much of its hold on the metal, so its binding includes that, and its first barriers aren't those of the whole molecule. Whether a search finds such a form is partly chance, and can make similar precursors' binding differ by over 2 eV. The precursor's carbon has no sink in the model's main runs, so any that stays shuts the face, and limits the growth by assumption. A lack of deposition by the precursor alone, or a window's upper end, is therefore no sign that it's stable. In the other limit, if its carbon can also become graphite with no barrier, which may be too easy, the precursor alone first goes on depositing at 450 °C in rev-vdW-DF2. Only bare C atoms and chains become graphite, so any other fragments can jam the face, and delay that by over 100 K. In optB88-vdW the equations couldn't be integrated at some temperatures up to 400 °C, which count as giving no growth. In rev-vdW-DF2 at 300 to 400 °C a dose converts or removes nearly all of the main solid in the one layer within reach, so with a deeper reach it might go on.", "rev-vdW-DF2": 0.0, "r²SCAN+rVV10": 0.0, "optB88-vdW": 0.0, "RPBE": 0.0}, {"member": "Ni₂Al₃(10-11)", "note": "As the precursor lands, a ligand already lets go of much of its hold on the metal, so its binding includes that, and its first barriers aren't those of the whole molecule. Whether a search finds such a form is partly chance, and can make similar precursors' binding differ by over 2 eV. The precursor's carbon has no sink in the model's main runs, so any that stays shuts the face, and limits the growth by assumption. A lack of deposition by the precursor alone, or a window's upper end, is therefore no sign that it's stable. In the other limit, if its carbon can also become graphite with no barrier, which may be too easy, the precursor alone still stops up to 650 °C in rev-vdW-DF2. Other residues, or fragments that don't reach bare C, can still shut the face, so that is no sign of stability either. Near or below the simulated amounts of N*, DFT's layers rebuild the face or react, so their saturation is unsure, and a real face may go on reacting.", "rev-vdW-DF2": 0.0, "r²SCAN+rVV10": 0.0, "optB88-vdW": 0.0, "RPBE": 0.0}], "agreement": {"margin": 25.0, "all methods but RPBE": {"on_each_member's_sign": {"agree": 0, "disagree": 0, "too_close_to_tell": 3}, "on_each_pair's_order": {"agree": 0, "disagree": 0, "too_close_to_tell": 3}}, "all methods": {"on_each_member's_sign": {"agree": 0, "disagree": 0, "too_close_to_tell": 3}, "on_each_pair's_order": {"agree": 0, "disagree": 0, "too_close_to_tell": 3}}, "r²SCAN+rVV10 against rev-vdW-DF2": {"on_each_member's_sign": {"agree": 0, "disagree": 0, "too_close_to_tell": 3}, "on_each_pair's_order": {"agree": 0, "disagree": 0, "too_close_to_tell": 3}, "mean_difference": 0.0, "mean_absolute_difference_as_percent_of_the_mean_size": null, "mean_absolute_difference_in_changes_between_members_as_percent_of_their_mean_size": null}, "optB88-vdW against rev-vdW-DF2": {"on_each_member's_sign": {"agree": 0, "disagree": 0, "too_close_to_tell": 3}, "on_each_pair's_order": {"agree": 0, "disagree": 0, "too_close_to_tell": 3}, "mean_difference": 0.0, "mean_absolute_difference_as_percent_of_the_mean_size": null, "mean_absolute_difference_in_changes_between_members_as_percent_of_their_mean_size": null}, "RPBE against rev-vdW-DF2": {"on_each_member's_sign": {"agree": 0, "disagree": 0, "too_close_to_tell": 3}, "on_each_pair's_order": {"agree": 0, "disagree": 0, "too_close_to_tell": 3}, "mean_difference": 0.0, "mean_absolute_difference_as_percent_of_the_mean_size": null, "mean_absolute_difference_in_changes_between_members_as_percent_of_their_mean_size": null}}}]}